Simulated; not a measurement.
{"formula": "SrPd2InGe", "space_group": "P4/nmm", "property": "plasma frequency and Fermi velocity", "method": {"name": "r²SCAN", "program": "The DFT code and BoltzTraP2 26.3.1", "known_error": "In our tests on 28 metals, its plasma frequencies missed the measured ones by 13% in the median and were mostly too high, most of all in the magnets Fe and FeSn, at 1.7 and 2.6 times the measured."}, "notes": ["BoltzTraP2 interpolated the bands from 252 irreducible k-points. The sums over the Fermi surface are at 300 K, without spin–orbit coupling. The plasma frequency is Drude's, unscreened. All electrons are taken to have one mean free path λ, which isn't calculated. Correlations that make electrons heavier are left out."], "structure": {"origin_choice": 2, "cell": {"a": 4.447, "c": 10.773}, "sites": [["Sr", "2c", 0.25, 0.25, 0.2342], ["Pd", "2a", 0.75, 0.25, 0], ["Pd", "2c", 0.25, 0.25, 0.6547], ["In", "2b", 0.75, 0.25, 0.5], ["Ge", "2c", 0.25, 0.25, 0.8867]], "relaxed_in": "r²SCAN", "starting_structure": "a guess, made by putting other elements into another crystal's structure, and relaxing or resizing it with learned potentials"}, "values": {"plasma_frequency_eV": 4.92, "rms_fermi_velocity_1e5_m_per_s": 6.03, "resistivity_times_mean_free_path_1e-16_ohm_m2": 12.9, "lowest_plasma_frequency_eV": 3.93, "highest_plasma_frequency_eV": 5.35, "resistivity_times_mean_free_path_along_best_axis_1e-16_ohm_m2": 10.8, "resistivity_times_mean_free_path_along_worst_axis_1e-16_ohm_m2": 21.7}, "ground_state": {"method": "r²SCAN", "program": "dft", "energy_above_hull_meV_per_atom": 0, "magnetic_order": "none"}, "notes_on_the_results": {"notes": ["The plasma frequency is 5.35 eV in the ab plane and 3.93 along c, with a root mean square of 4.92. On their own k-mesh, these sums have 0.54 states per eV and atom at the Fermi level.", "The resistivity times λ is 10.8 × 10⁻¹⁶ Ω m² in the ab plane and 21.7 along c, with a harmonic mean of 12.9."]}, "run_times": {"this_property": ["r²SCAN single point with band energies (10 atoms, 200 k-points, bands at 50 k-points): 19 s on 4 vCPUs (AMD EPYC).", "r²SCAN single point with band energies, 4 runs (10 atoms, 200 k-points): from 11 s (bands at 105 k-points) to 27 s (bands at 320 k-points) on 16 vCPUs (AMD EPYC), summing to 78 s.", "BoltzTraP2, band interpolation and Boltzmann transport, 3 runs (10 atoms, 8 bands): from 7 s (50 irreducible k-points) to 8 s (252 irreducible k-points) on 4 vCPUs (Intel Xeon), summing to 22 s.", "Together these used 24 vCPU-minutes."]}}